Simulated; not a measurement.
{"fragment": "CH", "formula": "CH", "covered_by": "Al(CH3)*, about 5.9 a nm²", "face": "IrAl(110)", "about": "Part of a network of reactions for the thermal atomic layer deposition of IrAl on itself. The slab was cut from the crystal at rev-vdW-DF2's lattice (a = 3.006 Å), and is 6.5 Å thick, with its lowest 50% of atoms held and Al and Ir outermost. In rev-vdW-DF2 it had the lowest surface energy, by only 1 to 3%, of 8 endings of 5 low-index faces that aren't polar, each in its smallest cell, at chemical potentials midway between those of the film's equilibria with its two neighbouring solids. In rev-vdW-DF2's tests of this slab with Cl, CO and an adatom, a finer k-mesh than the energies' moved an energy of adsorption by up to 0.04 eV (2.2%), a wider cell (where the site was the same) by 0.02 eV (1.0%), and more held layers by 0.08 eV (4.1%), where the percentages are of those energies' mean size.", "method": "Plane-wave PAW DFT. rev-vdW-DF2 made the structures and vibrations, from starts that learned potentials proposed, and r²SCAN+rVV10, optB88-vdW and RPBE are single points on those structures. optB88-vdW is close kin to rev-vdW-DF2, so their agreement shows little. RPBE has no dispersion, so it binds large fragments too weakly, to the slab and to each other. A star marks what is adsorbed. Energies are electronic, with no zero-point energy unless they say so. PET-MAD ran with D3 dispersion.", "no_result": "In DFT no start left it on the surface with the layer and the slab whole, and with no bond to a spectator that would count here as another species. That doesn't show that it can't bind.", "run_times": ["a search for a fragment's layers with the learned potential PET-MAD (124 atoms): 3,212 s on 16 vCPUs (AMD EPYC).", "anneals by molecular dynamics, and relaxations with a learned potential, and not DFT (94 atoms): 96 s on one shared H100.", "relaxations with a learned potential, and not DFT, 2 runs (94 to 96 atoms): 1 to 2 s each on one shared H100.", "rev-vdW-DF2 relaxation of a slab, 9 runs (94 to 96 atoms): 83 to 532 s each on 16 vCPUs (AMD EPYC, Intel Xeon).", "rev-vdW-DF2 single point on a slab, with a search for lower electronic states, 2 runs (94 atoms): 33 to 272 s each on 16 vCPUs (AMD EPYC).", "a search for a fragment's poses with the learned potential PET-MAD (66 atoms): 84 s on 16 vCPUs (AMD EPYC).", "a search for a fragment's poses among spectators with the learned potential PET-MAD (96 atoms): 379 s on 16 vCPUs (Intel Xeon).", "r²SCAN+rVV10 single point on a slab, with a search for lower electronic states (94 atoms): 151 s on 16 vCPUs (AMD EPYC).", "optB88-vdW single point on a slab, with a search for lower electronic states (94 atoms): 57 s on 16 vCPUs (AMD EPYC).", "RPBE single point on a slab, with a search for lower electronic states (94 atoms): 42 s on 16 vCPUs (AMD EPYC)."]}